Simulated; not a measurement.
{"formula": "Ba3NbP3O", "space_group": "Pnma", "property": "lattice thermal conductivity", "of": {"temperature_K": 300}, "method": {"name": "the phonons' Boltzmann equation with three-phonon, four-phonon and isotope scattering, and wave-like tunnelling between branches, on forces from r²SCAN+rVV10", "program": "The DFT code, phono3py 4.13 and FourPhonon 1.3, with our own scripts for the force constants", "known_error": "In our test of r²SCAN near 300 K on 44 crystals that are bonded in three dimensions, it lay typically 13% above single crystals' measured values and 50% above polycrystals', and one in ten was off by a factor of 2."}, "notes": ["The crystal is taken as perfectly ordered, and any mixing of its elements on one kind of site, as in a solid solution, would usually lower the conductivity, and greatly if their masses differ widely.", "The conductivity is a mean over directions, for the perfect lattice as it is at 0 K, whether or not that survives to this temperature.", "The force constants were fitted to the forces in 46 randomly displaced supercells, with Born charges found by perturbation theory with r²SCAN.", "The strongest bonds set the cubic forces' share, which says little of a loosely held atom.", "The carriers' medians are weighted by the heat that each mode carries, and that of the free path needn't be the product of the other two. These medians follow whichever modes still carry the heat, so more scattering can raise them.", "Branches are counted from the lowest at each wavevector.", "The phonons' mesh has 225 wavevectors, and a listed mode's share of the heat is that of all its equivalent wavevectors together. The modes nearest Γ also stand for the longer waves that the mesh misses, so their shares, and those of the lowest frequencies, depend on the mesh.", "Tunnelling between branches is in the conductivity, and is left out of the shares of the heat and of the medians.", "An element's sites are numbered in the order in which the structure lists them.", "Wavevectors q are in the reciprocal axes of the conventional cell.", "The remaining notes are on the crystal's structure and ground state.", "The gap in r²SCAN+rVV10 is typically 20 to 30% too narrow, by our tests."], "structure": {"cell": {"a": 6.634, "b": 10.927, "c": 13.254}, "sites": [["Ba", "4c", 0.2242, 0.25, 0.1287], ["Ba", "8d", 0.2464, 0.5449, 0.3675], ["Nb", "4c", 0.1654, 0.25, 0.5458], ["P", "4c", 0.2262, 0.25, 0.3689], ["P", "8d", 0.2369, 0.5578, 0.1161], ["O", "4c", 0.3827, 0.25, 0.9465]], "relaxed_in": "r²SCAN+rVV10", "starting_structure": "a guess, made by putting other elements into another crystal's structure, and relaxing or resizing it with learned potentials"}, "values": {"conductivity_W_per_m_K": 2.4, "conductivity_by_axis_W_per_m_K": {"a": 2.9, "b": 2.7, "c": 1.7}, "isotopically_pure_conductivity_W_per_m_K": 2.5, "conductivity_in_100_nm_grains_W_per_m_K": 1.5, "conductivity_by_axis_within_one_100_nm_grain_W_per_m_K": {"a": 1.8, "b": 1.8, "c": 0.91}, "frequency_below_which_heat_is_carried_in_100_nm_grains_cm-1": {"50%": 40, "90%": 97}, "percent_of_heat_by_the_lowest_three_branches_in_100_nm_grains": 51, "lattice_thermal_diffusivity_mm2_per_s": 2.0, "isochoric_heat_capacity_MJ_per_m3_K": 1.25, "heat_carriers": {"median_free_path_nm": 40, "median_speed_km_per_s": 2.0, "median_lifetime_ps": 18, "percent_of_heat_capacity_that_carries_half_the_heat": 0.76}, "frequency_below_which_heat_is_carried_cm-1": {"50%": 32, "90%": 76}, "percent_of_heat_by_frequency_cm-1": {"0 to 20": 27, "20 to 40": 40, "40 to 60": 19, "60 to 80": 6, "80 to 100": 3, "100 to 120": 1, "over 120": 4}, "percent_of_heat_by_branch": {"1": 27, "2": 24, "3": 14, "4": 9, "5": 4, "6": 2, "7 to 96": 19}, "modes_that_carry_the_most_heat": [{"branch": 2, "at": "q = (0, 0, 1/5)", "equivalent_wavevectors": 2, "frequency_cm-1": 11, "speed_km_per_s": 2.0, "lifetime_ps": 480, "percent_of_heat": 5.3}, {"branch": 2, "at": "q = (1/9, 0, 0)", "equivalent_wavevectors": 2, "frequency_cm-1": 11, "speed_km_per_s": 2.0, "lifetime_ps": 360, "percent_of_heat": 4.5}, {"branch": 1, "at": "q = (1/9, 1/5, 0)", "equivalent_wavevectors": 4, "frequency_cm-1": 15, "speed_km_per_s": 2.0, "lifetime_ps": 120, "percent_of_heat": 2.5}, {"branch": 1, "at": "q = (0, 1/5, 1/5)", "equivalent_wavevectors": 4, "frequency_cm-1": 15, "speed_km_per_s": 1.9, "lifetime_ps": 130, "percent_of_heat": 2.4}, {"branch": 2, "at": "q = (0, 1/5, 0)", "equivalent_wavevectors": 2, "frequency_cm-1": 11, "speed_km_per_s": 1.9, "lifetime_ps": 180, "percent_of_heat": 2.3}, {"branch": 4, "at": "q = (1/9, 0, 1/5)", "equivalent_wavevectors": 4, "frequency_cm-1": 30, "speed_km_per_s": 3.8, "lifetime_ps": 29, "percent_of_heat": 2.1}, {"branch": 1, "at": "q = (1/9, 0, 0)", "equivalent_wavevectors": 2, "frequency_cm-1": 10, "speed_km_per_s": 1.7, "lifetime_ps": 230, "percent_of_heat": 2.1}, {"branch": 1, "at": "q = (1/9, 0, 1/5)", "equivalent_wavevectors": 4, "frequency_cm-1": 13, "speed_km_per_s": 1.6, "lifetime_ps": 150, "percent_of_heat": 1.9}], "heat_capacity_weighted_anharmonic_linewidth_percent_of_frequency": 2.1, "cubic_forces_at_classical_thermal_displacements_percent_of_harmonic": 17, "four_phonon_percent_of_heat_carrying_phonons_scattering": 5, "tunnelling_percent_of_conductivity": 5}, "ground_state": {"method": "r²SCAN+rVV10", "program": "dft", "energy_above_hull_meV_per_atom": 0, "magnetic_order": "none"}, "notes_on_the_results": {"notes": ["The conductivity would be 5% higher without four-phonon scattering, and unchanged in the relaxation-time approximation.", "Our own correction for the longest sound waves, which phono3py's mesh samples poorly, gives 14% of the conductivity.", "The grains' walls are taken to scatter every phonon. The conductivity in grains includes 0.13 W/(m K) of tunnelling, which was calculated again with the walls' scattering added to the modes' widths. The values by axis within one grain include tunnelling.", "Tunnelling isn't calculated again for the mean values without four-phonon scattering and with one isotope of each element, but is held at 0.13 W/(m K).", "By the fitted force constants, the lowest optical mode at Γ is 21 cm⁻¹, moving the atoms mostly along b, with 65% of its kinetic energy on Ba (52% on Ba2 and 13% on Ba1), 19% on P (15% on P2) and 14% on Nb; and the lowest mode of the waves that double the cell, at q = (0, 0, 1/2), is 17 cm⁻¹, moving the atoms mostly along b, with 66% of its kinetic energy on Ba (47% on Ba2 and 19% on Ba1), 16% on P (11% on P2) and 15% on Nb. Under 40 cm⁻¹ the fit can be off by tens of cm⁻¹, and can hide a weak instability. A mode can be low because its atoms are heavy, so these shares needn't show which atom is held most loosely.", "A separate calculation of its harmonic spectrum, by frozen waves, found no imaginary mode at its own wavevectors."]}, "run_times": {"this_property": ["Drawing of randomly displaced supercells: 2 s on 4 vCPUs (AMD EPYC).", "r²SCAN+rVV10 single point, 50 runs: from 15 s (160 atoms, 1 k-point) to 2.0 min (160 atoms, 2×2×2 k-mesh) on 16 vCPUs, summing to 28 min.", "r²SCAN DFPT permittivity and Born charges with their ground state (32 atoms, 45 k-points, further k-points of its own for the field's response): 1.7 min on 16 vCPUs (Intel Xeon).", "phono3py and FourPhonon, phonon Boltzmann transport with three-phonon scattering and randomly sampled four-phonon processes, after a fit of force constants to given forces (32 atoms, 225 three-phonon q-points): 11 min on 16 vCPUs (AMD EPYC).", "Together these used 11 vCPU-hours."]}}